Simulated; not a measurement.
{"film": "amorphous In–Ga–Zn oxide (In:Ga:Zn = 10:1:1)", "defect": "one Cl in place of an O", "series": "Cl atoms in place of O in amorphous In–Ga–Zn oxide (In:Ga:Zn = 10:1:1), from site to site", "method": "Plane-wave PAW DFT in our DFT code, at the one k-point (¼, ¼, ¼) and at the film's own fixed lattice. r²SCAN found the structures, with the middle of a smooth cutoff at 330 eV in the searches and then at 540 eV. HSE06, DD-PBE0 and HISS are single points at those structures, at 510 eV. DD-PBE0 has 1/ε∞ = 0.25 of exact exchange, by the film's calculated ε∞, and HISS is a double range-separated hybrid. An even number of electrons was relaxed without spin, and then tested for a lower magnetic state in r²SCAN, but not in the hybrids. \"HSE06, relaxed\" is no single point, but has each structure converged again in HSE06. At each charge DFT relaxed starting structures about the site. Where a first round of those gave a form of the wanted sort, with an even number of electrons, a learned potential proposed more. The lowest form of that sort was taken, which needn't be the lowest in the cell. Where hops were searched, it then settled, step by step, into any lower minimum that it reaches with its charge kept, either over less than 0.2 eV or, if that minimum is no hop away, by a way no higher than its lowest hop. The film wasn't annealed about it. At +1 it's the ion Cl⁻ at the chosen O's site, or within 2.5 Å of it. At −1, r²SCAN searched for a form that traps two further electrons on metals, of which one lies within 4.2 Å of that site or of the ion. Where there is none, or the level (+1/−1) lies over the conduction edge, it's a shallow donor as far as this search shows, and any such trap is at most metastable. Its starts had the ion at or beside its site, so that form and level are for an ion that has had no time to diffuse away. Parting into a neutral vacancy and a distant ion is often lower, and is estimated apart, where both were calculated. That adds the vacancy's formation energy to that of the added ion that is its cell's lowest in r²SCAN, with no interaction or barrier. Charge 0 wasn't searched, since all three traps of one electron that we tested gave it to the band in a larger cell. A hop moves the defect by over 1.5 Å, or changes which anions are bonded to each other. It keeps its charge all the way, and in r²SCAN has a barrier back of at least 0.15 eV. Ways on which the charge leaves for a band weren't aimed at, and don't count. A move of under 2.5 Å counts only if the ion both loses a metal and gains one. Changing places with an O was hardly searched. A hop may only cross the void that it's in, and leaving that can take several times as much, so the lowest doesn't show how mobile it is. Its hops were aimed at places between the film's atoms. Most leave its own site vacant, though an O may move in. Those by way of a second vacancy, which may be far lower, weren't searched. A hop's barrier is r²SCAN's highest saddle over the start, with no zero-point energy or correction for images. Where it has several, those within 0.1 eV of that one were tested too, and some lower ones, as where its prefactor is large. Its rate adds the waiting time over any of them that lengthens the wait by a quarter or more in some method. An untested one may still be the slowest. A rate is along that one way, and counts no time in any minimum but the start. A hop's end may fall further. A single hop may be undone, so these aren't the activation energies of diffusion. Climbing-image nudged elastic bands (NEBs) ran towards the likeliest neighbouring minima. A saddle was sought at each hump, and any that converged was relaxed down both sides, until saddles, or NEBs with no hump, joined the two ends, or a few rounds had run. The lowest hops found are given, with each sort of end in turn. Rates are from harmonic transition-state theory with quantum modes and no thermal expansion, times Skodje and Truhlar's tunnelling factor for a parabolic barrier. A prefactor is one saddle's rate divided by exp(−barrier/kT), so it includes the zero-point energy, which the barrier leaves out. Every method's rate has r²SCAN's prefactor, in which any other mode within 15 cm⁻¹ of zero counts as 15. The modes are the whole cell's, at the lower cutoff. Structures and charges are r²SCAN's. A way that was still unjoined after a few rounds of NEBs was dropped, unless those put it under every joined hop, in which case more were run. In, Ga and Zn count as bonded to O, F or N within 2.65, 2.35 and 2.5 Å, and to Cl within 0.35 more. Two anions are bonded within 2.1 Å, or 2.3 with Cl. A metal's count of O leaves out an added O₂. Its bond to O is broken or made if it passes that length by 0.15 Å on both sides.", "film's_making": "The film is modelled by 7 cubic, periodic and stoichiometric cells of 177 atoms, with no surface and no hydrogen of their own. A learned potential cooled each from a melt, at 30 K/ps from 1,900 to 700 K, at no pressure. Most compositions were cooled more slowly, but those like this one then tend to crystallise. 1 more of this film's cells was dropped for beginning to crystallise. r²SCAN relaxed the cells to zero pressure, though a cube keeps a shear stress of about 1 GPa, and aged them: it put a vacancy (neutral, and +2) or a proton at each O, or a hydride beside each metal atom, relaxed, undid that and relaxed again, and kept any form that was over 0.04 eV lower with no O–O or metal–metal bond. A wider search can still find lower ones. A sputtered or ALD film isn't made so, and its structure may differ.", "known_errors": "At 14 sites of seven such defects in two compositions, r²SCAN's search was repeated with about twice the starts and paths. Two, of F and Cl in an O's place, found lower starts and hadn't ended. Of the others' 14 lowest barriers, eight stayed within 0.05 eV, and six fell, by 3 to 23%, so a lower hop is often missed. Converged again in cells four times as large, in r²SCAN at the lower cutoff, 13 barriers moved by 0.06 eV (root mean square; 4% of their mean), and one of them by about 20%. Another, which moves 26 atoms, didn't converge there. At the same structures, 94 r²SCAN barriers, none of them O₂'s, differed in VASP by 0.05 eV (root mean square; 4% of their mean), and the oxide ion's by 9%. Against the RPA at the same structures, 131 barriers of F, Cl, N₂ and the oxide ion differed by 8% in r²SCAN, 4% in HSE06, 5% in DD-PBE0 and 14% in HISS (root mean squares, over their mean of 1.3 eV). These defects' prefactors weren't tested, and nor was the harmonic approximation.", "lab_check": "We know of no measured barrier or rate that is surely this defect's, so these values are unchecked.", "cell": {"atoms": "In60 Ga6 Zn6 O105", "side_Å": 13.34, "film's_density_g/cm³": 6.57}, "site": "cell 1, site 141 (In4), an O that was chosen at random, apart from its cell's others", "charges": [{"charge": "+1", "start": {"it_is": "a chloride ion", "its_anions": [{"atom": "Cl", "its_metals_(and_how_many_O_each_has)": "In at 2.48 Å (5 O), In at 2.54 Å (4 O), In at 2.55 Å (5 O), In at 2.57 Å (5 O)", "Bader_charge_e": -0.64}]}, "search": "18 relaxations at neighbouring places, 30 NEBs and 15 saddles, some of which may be the same", "hops": [{"hop": "Cl moves to another place", "its_move_Å": 3.34, "its_metals": {"kept": "In", "lost": "In3", "gained": "In3"}, "from_its_site_at_the_start_and_the_end_Å": [0.2, 3.3], "an_O_ends_within_1_Å_of_where_it_was": true, "saddles_on_the_way": 3, "film's_change": {"furthest_move": "Cl by 3.34 Å", "move_over_0.5_Å": "1 Cl, 7 O and 2 In", "bonds_broken": "9 In–O", "bonds_made": "6 In–O and 2 Zn–O"}, "saddle": {"its_unstable_mode_moves_most": "Cl", "its_anions": [{"atom": "Cl", "its_metals_(and_how_many_O_each_has)": "In at 2.35 Å (4 O), In at 2.58 Å (5 O), In at 2.94 Å (5 O), In at 2.97 Å (5 O)", "Bader_charge_e": -0.63}], "atoms_within_3.5_Å_of_the_moving_Cl_xyz": "Cl 0.00 0.00 0.00; In 0.21 -0.32 -2.32; In 0.02 -2.12 1.48; O 1.10 0.73 2.46; O -1.87 2.03 0.51; O -1.64 -0.91 2.23; In -2.84 0.05 0.76; O 2.10 -1.73 1.12; O -1.35 1.10 -2.39; In -0.19 2.27 1.91; O 0.30 -3.17 -0.41; O 2.00 -1.32 -2.30; In 2.91 0.46 1.62", "imaginary_wavenumber_cm⁻¹": 40}, "end": {"it_is": "a chloride ion", "its_anions": [{"atom": "Cl", "its_metals_(and_how_many_O_each_has)": "In at 2.58 Å (5 O), In at 2.63 Å (4 O), In at 2.70 Å (5 O), In at 2.93 Å (5 O)", "Bader_charge_e": -0.67}]}, "end_over_the_start_eV": {"r²SCAN": 0.13, "HSE06": 0.15, "DD-PBE0": 0.15, "HISS": 0.2, "HSE06, relaxed": 0.13}, "barrier_eV": {"r²SCAN": 1.89, "HSE06": 1.78, "DD-PBE0": 1.79, "HISS": 1.72, "HSE06, relaxed": 1.76}, "barrier's_range_across_methods": {"eV": 0.17, "percent_of_their_mean": 9}, "zero-point_change_eV": 0.04, "rates": {"100 °C": {"prefactor_THz": 15.0, "log10_of_the_rate_per_second": {"r²SCAN": -12.3, "HSE06": -10.9, "DD-PBE0": -11.0, "HISS": -10.1, "HSE06, relaxed": -10.7}, "range_in_decades": 2.2}, "250 °C": {"prefactor_THz": 20.0, "log10_of_the_rate_per_second": {"r²SCAN": -4.9, "HSE06": -3.8, "DD-PBE0": -3.9, "HISS": -3.3, "HSE06, relaxed": -3.7}, "range_in_decades": 1.6}, "400 °C": {"prefactor_THz": 23.0, "log10_of_the_rate_per_second": {"r²SCAN": -0.8, "HSE06": 0.0, "DD-PBE0": 0.0, "HISS": 0.5, "HSE06, relaxed": 0.2}, "range_in_decades": 1.2}}}], "barriers_of_the_other_hops_that_were_found,_in_r²SCAN_at_the_lower_cutoff_eV": [2.73, 2.89], "notes": ["r²SCAN's search also met a minimum 1.53 eV under the start, with the defect 3.5 Å away and 4 of the atoms moved by over 0.5 Å."]}], "note_on_the_runs": "A run of rough relaxations has up to four, with the time of all and the steps of the longest.", "run_times": ["rough r²SCAN relaxations of a search, in our DFT code, 5 runs (177 atoms): 780 to 2,771 s each on 4 vCPUs (AMD EPYC, Intel Xeon).", "rough r²SCAN bands, with their saddles and descents, in our DFT code, 30 runs (177 atoms): 376 to 4,197 s each on 4 vCPUs (AMD EPYC, AMD EPYC 9755, Intel Xeon).", "r²SCAN saddle search and single point, in our DFT code (177 atoms): 350 s on 8 vCPUs (AMD EPYC 9755).", "single points in HSE06, DD-PBE0, HISS, with the search for lower states, in our DFT code, 2 runs (177 atoms): 41 to 42 s each on one H100.", "HSE06 saddle search and single point, in our DFT code (177 atoms): 35 s on one H100.", "r²SCAN relaxation and single point, in our DFT code (177 atoms): 279 s on 8 vCPUs (Intel Xeon).", "HSE06 relaxation and single point, in our DFT code (177 atoms): 47 s on one H100.", "the whole cell's rough r²SCAN force constants, by finite differences, in our DFT code, 2 runs (177 atoms): 235 to 272 s each on one H100."]}